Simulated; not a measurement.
{"material": "P4₂/mnm RuO₂(110) on Fm-3m Rb₂PbCl₆(100)", "family": "metals on semiconductors and insulators", "design": {"substrate": "Rb2PbCl6", "film": "RuO2", "fit": 1}, "method": "One abrupt interface between two stoichiometric slabs in vacuum, at 0 K, with the film strained to the substrate. Indices are on the axes of each space group's standard setting. Each crystal was relaxed beforehand in r²SCAN+rVV10 in VASP. The learned potential PET-MAD ranked its faces and endings, and with D3 chose the arrangement, and but for magnetic metals and some other magnets set the film's thinning and inner displacements and each slab's far face, which DFT holds as they are. r²SCAN+rVV10 in our DFT code (PAW, 480 eV, dipole correction) relaxed up to 6 Å on each side of the interface, and the same atoms of each slab alone, for up to three pairs of endings. The values are those of the pair with the highest work of separation less the cost of its two cuts, which is the potential's less what the bare slabs gain in DFT. Band edges are those of the unstrained bulk crystals in HSE06, plus any spin–orbit shift from r²SCAN in VASP, lined up by the atoms' potentials in each slab's middle, and followed to the interface along any field there.", "check_against_measurements": {"summary": "The barriers were compared with published measurements on 249 pairs, whatever face was measured and with a pair's two barriers related by its measured gap, and were 0.45 eV off for electrons and 0.53 for holes (root mean square), with the largest misses on wide gaps. Their differences between two substrates under one metal beat predicting none, though for electrons only narrowly without the gaps of over 5 eV, but those between two metals on one substrate didn't: they were 0.44 eV off against 0.38, though 70% of those measured at 0.2 eV or more had the right sign. The works were compared with those of 62 pairs, mostly from liquid drops on ceramics or glass and then raised by 28% (the median by which the solid metals' calculated surface energies exceed their liquids' measured surface tensions), and were 0.76 J/m² too high on average, most of all on nitrides, SiC and diamond, and their differences were worse than predicting none (1.04 against 0.54 J/m²). The dipole is unchecked. Where two metals' barriers were calculated to differ by 0.65 eV or more, the measured difference was typically a third of that, so a ranking of metals is the calculation's, and may not hold in real contacts. The 25 electron barriers that were calculated at 0.6 eV or less, with 1.5 eV or more for holes, were 0.5 eV too low on average. About a fifth of the library was added after this comparison: most of its magnets, ordered alloys and semimetals, every crystal of over 24 atoms, and those with Pr, Nd or a noble gas. Eleven electron barriers with those metals, seven of them Cr's, were then 0.77 eV off, or 0.43 without Cr on BN, which was 2.2 eV too low. Three more were stopped unfinished.", "properties": {"electron barrier": {"bar": "missed, with an error in a change of substrate of 0.63 eV, against a bar of 0.40 and 1.31 for predicting no change", "least_change_taken_as_resolved": "0.65 eV"}, "hole barrier": {"bar": "missed, with an error in a change of substrate of 0.80 eV, against a bar of 0.40 and 1.71 for predicting no change", "least_change_taken_as_resolved": "0.8 eV"}}, "failed": {"a barrier's change between two metals on one substrate": "an error of 0.44 eV, against a bar of 0.40 and 0.38 for predicting no change", "work of separation": "an error in a change of 1.04 J/m², against a bar of 0.45 and 0.54 for predicting no change"}}, "known_limit": "Against measurements of liquid metals on crystals with a gap, this method's works of separation did worse than predicting no change. They are those of ideal, clean faces, and can be many times the measured ones, above all on diamond, SiC and nitrides. Our DFT code often warns that a k-mesh, which is shifted off Γ, lacks the crystal's symmetry. For 107 bulk crystals with that warning, the HSE06 gaps were within 0.1 eV of VASP's. Its effect on the slabs is untested.", "warnings": ["Nothing tests how far the two crystals would react in time, or whether this interface could be grown. Other faces, endings or oxygen contents can give very different values."], "caution": "Some of these results are doubtful; see the notes after them.", "substrate": {"formula": "Rb2PbCl6", "space_group": "Fm-3m", "lattice_lengths_A": [10.141, 10.141, 10.141], "face": "(100)", "cells_in_the_ending": 1, "outer_planes_before_relaxing": "RbCl, PbCl₄ at 2.5 Å (the cut goes through a plane of Rb₂Cl₂, and leaves it partly filled, with RbCl)", "on_the_relaxed_bare_face": "each element's outermost atom lies at a depth of 0.0 Å for Cl, 0.5 Å for Rb and 2.6 Å for Pb", "hse06_gap_eV": 2.28, "r2scan_rvv10_gap_without_spin_orbit_coupling_eV": 1.46, "spin_orbit_coupling_included": true, "bare_ionisation_energy_eV": 6.9, "bare_electron_affinity_eV": 4.62}, "film": {"formula": "RuO2", "space_group": "P4_2/mnm", "lattice_lengths_A": [4.469, 4.469, 3.11], "face": "(110)", "cells_in_the_ending": 1, "outer_planes_before_relaxing": "O, Ru₂O₂ at 1.2 Å, O at 2.5 Å", "on_the_relaxed_bare_face": "each element's outermost atom lies at a depth of 0.0 Å for O and 1.0 Å for Ru", "note": "The lattice lengths are the unstrained crystal's, and the bare levels the strained film's.", "bare_work_function_eV": 5.54}, "fit": "5 cells of RuO₂(110) on 2 of Rb₂PbCl₆(100), with [1-11] along [011], in 102.8 Å² and 210 atoms; the film is strained by +3.1% and +1.5% in the plane and −1.0% along its normal", "values": {"electron_barrier_eV": 0.2, "hole_barrier_eV": 2.08, "work_of_separation_J_per_m2": 0.43, "shortest_distance_across_A": 2.37, "interface_dipole_eV": 0.71}, "standard_errors": {"electron_barrier_eV": 0.2, "hole_barrier_eV": 0.2, "interface_dipole_eV": 0.2}, "definitions": {"electron_barrier_eV": "The substrate's conduction edge less the Fermi level.", "hole_barrier_eV": "The Fermi level less the substrate's valence edge.", "work_of_separation_J_per_m2": "The energy to part the interface into two relaxed slabs, with the film still strained.", "shortest_distance_across_A": "The shortest distance between an atom of the substrate and one of the film.", "interface_dipole_eV": "How far joining raises the film's levels against the substrate's, from where a common vacuum level puts them.", "standard_errors": "Rough allowances for tied endings, a field in a slab, charge in r²SCAN's bands or a semimetal's gap on the k-mesh. They aren't statistical, and leave out the method's own error."}, "search": ["the learned potential PET-MAD, with D3's dispersion, relaxed 32 placings, and has a work of separation of 0.44 J/m² for this one", "Rb₂PbCl₆ ends, before relaxing and in one cell of its face, in RbCl, PbCl₄ at 2.5 Å (the cut goes through a plane of Rb₂Cl₂, and leaves it partly filled, with RbCl)", "RuO₂ ends, before relaxing and in one cell of its face, in O, Ru₂O₂ at 1.2 Å, O at 2.5 Å"], "other_endings": [], "bonding": "shortest distance across 2.37 Å (Ru–Cl, the film's atom first); contacts within 1.17 times their covalent radii and 0.7 Å of both atoms' shortest: Ru–Cl 1.9 per nm² at 2.37–2.40 Å, O–Rb 2.9 per nm² at 2.66–3.02 Å, Ru–Rb 1.0 per nm² at 3.48 Å", "structure": {"cell_A": [[7.171, 0.0, 0.0], [0.0, 14.342, 0.0], [0.0, 0.0, 53.76]], "symbols": "Rb Cl Pb Cl Cl Cl Cl Cl Rb Rb Cl Pb Cl Cl Cl Cl Cl Rb Rb Cl Pb Cl Cl Cl Cl Cl Rb Rb Cl Pb Cl Cl Cl Cl Cl Rb Rb Cl Pb Cl Cl Cl Cl Cl Rb Rb Cl Pb Cl Cl Cl Cl Cl Rb Rb Cl Pb Cl Cl Cl Cl Cl Rb Rb Cl Pb Cl Cl Cl Cl Cl Rb Rb Cl Pb Cl Cl Cl Cl Cl Rb Rb Cl Pb Cl Cl Cl Cl Cl Rb O Ru Ru O O O O Ru Ru O O O O Ru Ru O O O O Ru Ru O O O O Ru Ru O O O O Ru Ru O O O O Ru Ru O O O O Ru Ru O O O O Ru Ru O O O O Ru Ru O O O O Ru Ru O O O O Ru Ru O O O O Ru Ru O O O O Ru Ru O O O O Ru Ru O O O O Ru Ru O O O O Ru Ru O O O O Ru Ru O O O O Ru Ru O O O O Ru Ru O O O", "substrate_atoms": 90, "positions_from_the_learned_potential_A": [[7.16, 3.58, 7.98], [7.17, 14.33, 7.44], [0.0, 14.34, 10.0], [5.39, 1.79, 10.05], [1.78, 5.36, 10.04], [5.39, 5.36, 10.05], [1.78, 1.79, 10.04], [0.01, 14.34, 12.55], [3.59, 14.34, 12.56], [0.0, 3.58, 12.65], [3.58, 3.58, 12.61], [3.59, 3.59, 15.15], [1.79, 5.38, 15.15], [5.38, 1.79, 15.15], [1.79, 1.79, 15.15], [5.38, 5.38, 15.15], [3.59, 3.59, 17.68], [0.0, 3.59, 17.68], [3.59, 0.0, 17.68], [0.0, 0.0, 17.69], [0.0, 0.0, 20.22], [5.38, 1.79, 20.22], [1.79, 5.38, 20.22], [5.38, 5.38, 20.22], [1.79, 1.79, 20.22], [0.0, 0.0, 22.75], [3.59, 0.0, 22.75], [0.0, 3.59, 22.75], [3.59, 3.59, 22.76], [3.59, 3.59, 25.29], [1.79, 5.38, 25.29], [5.38, 1.79, 25.29], [1.79, 1.79, 25.29], [5.38, 5.38, 25.29], [3.64, 3.65, 27.87], [7.14, 3.51, 27.73], [3.62, 0.03, 27.73], [7.05, 14.34, 27.84], [0.13, 14.3, 30.36], [5.36, 1.6, 30.64], [1.67, 6.06, 31.81], [5.36, 5.32, 31.01], [1.84, 1.88, 30.17], [0.84, 14.33, 33.32], [0.23, 3.22, 32.49], [7.16, 10.75, 7.98], [7.17, 7.16, 7.44], [0.0, 7.16, 10.0], [5.39, 8.96, 10.05], [1.78, 12.53, 10.04], [5.39, 12.54, 10.05], [1.78, 8.96, 10.04], [0.01, 7.17, 12.55], [3.59, 7.17, 12.56], [0.0, 10.75, 12.65], [3.58, 10.75, 12.61], [3.59, 10.76, 15.15], [1.79, 12.55, 15.15], [5.38, 8.96, 15.15], [1.79, 8.96, 15.15], [5.38, 12.55, 15.15], [3.59, 10.76, 17.68], [0.0, 10.76, 17.68], [3.59, 7.17, 17.68], [0.0, 7.17, 17.69], [0.0, 7.17, 20.22], [5.38, 8.96, 20.22], [1.79, 12.55, 20.22], [5.38, 12.55, 20.22], [1.79, 8.96, 20.22], [0.0, 7.17, 22.75], [3.59, 7.17, 22.75], [0.0, 10.76, 22.75], [3.59, 10.76, 22.76], [3.59, 10.76, 25.29], [1.79, 12.55, 25.29], [5.38, 8.96, 25.29], [1.79, 8.96, 25.29], [5.38, 12.55, 25.29], [3.56, 10.75, 27.85], [7.17, 10.75, 27.81], [3.58, 7.1, 27.65], [0.28, 6.89, 28.41], [6.88, 7.34, 30.86], [4.91, 8.76, 30.1], [2.08, 12.69, 30.14], [5.72, 12.33, 30.52], [1.02, 9.48, 30.96], [5.25, 8.47, 33.43], [3.54, 10.94, 32.34], [6.49, 11.53, 46.32], [2.19, 10.09, 45.1], [0.04, 12.96, 45.27], [1.83, 12.06, 45.24], [3.99, 10.99, 45.23], [6.5, 11.53, 43.99], [2.2, 10.09, 43.23], [6.5, 11.53, 42.07], [2.91, 11.53, 42.04], [4.68, 10.64, 42.05], [1.15, 12.41, 42.05], [2.2, 10.09, 40.85], [6.5, 11.52, 40.13], [2.2, 10.09, 38.92], [0.05, 12.97, 38.93], [1.82, 12.08, 38.92], [4.02, 10.98, 38.93], [6.5, 11.53, 37.76], [2.21, 10.07, 37.0], [6.51, 11.51, 35.9], [2.92, 11.52, 35.74], [4.73, 10.63, 35.74], [1.13, 12.39, 35.77], [2.22, 10.07, 34.67], [0.76, 0.06, 46.32], [3.63, 12.96, 45.1], [1.48, 1.49, 45.27], [3.27, 0.59, 45.24], [5.42, 13.85, 45.23], [0.76, 0.06, 43.99], [3.63, 12.96, 43.23], [0.76, 0.06, 42.07], [4.35, 0.05, 42.04], [6.12, 13.51, 42.05], [2.58, 0.94, 42.05], [3.63, 12.96, 40.85], [0.77, 0.05, 40.13], [3.64, 12.96, 38.91], [1.47, 1.47, 38.92], [3.25, 0.6, 38.93], [5.45, 13.85, 38.93], [0.76, 0.05, 37.7], [3.65, 12.97, 36.99], [0.76, 0.04, 35.76], [4.36, 0.04, 35.71], [6.14, 13.47, 35.74], [2.58, 0.96, 35.75], [3.64, 12.94, 34.66], [2.19, 2.92, 46.32], [5.06, 1.49, 45.1], [2.91, 4.36, 45.27], [4.7, 3.46, 45.24], [6.86, 2.38, 45.23], [2.19, 2.92, 43.99], [5.07, 1.49, 43.23], [2.2, 2.92, 42.07], [5.78, 2.92, 42.04], [0.38, 2.04, 42.05], [4.02, 3.81, 42.05], [5.07, 1.49, 40.85], [2.2, 2.92, 40.13], [5.07, 1.48, 38.92], [2.92, 4.35, 38.94], [4.68, 3.47, 38.92], [6.88, 2.37, 38.93], [2.19, 2.92, 37.76], [5.08, 1.47, 37.0], [2.21, 2.91, 35.9], [5.79, 2.91, 35.74], [0.42, 2.04, 35.74], [4.0, 3.8, 35.77], [5.09, 1.48, 34.68], [3.62, 5.79, 46.32], [6.5, 4.35, 45.1], [4.35, 7.23, 45.27], [6.13, 6.33, 45.24], [1.12, 5.25, 45.23], [3.63, 5.79, 43.99], [6.5, 4.35, 43.23], [3.63, 5.79, 42.07], [0.05, 5.79, 42.04], [1.82, 4.91, 42.05], [5.45, 6.68, 42.05], [6.5, 4.36, 40.85], [3.64, 5.79, 40.13], [6.51, 4.36, 38.92], [4.36, 7.24, 38.93], [6.12, 6.34, 38.92], [1.15, 5.24, 38.94], [3.63, 5.79, 37.75], [6.52, 4.34, 37.0], [3.64, 5.78, 35.89], [0.04, 5.8, 35.74], [1.84, 4.88, 35.73], [5.43, 6.65, 35.81], [6.46, 4.38, 34.69], [5.06, 8.66, 46.32], [0.76, 7.22, 45.1], [5.78, 10.09, 45.27], [0.4, 9.19, 45.24], [2.55, 8.12, 45.23], [5.06, 8.66, 43.99], [0.76, 7.22, 43.23], [5.07, 8.66, 42.07], [1.48, 8.66, 42.04], [3.25, 7.78, 42.05], [6.88, 9.55, 42.05], [0.77, 7.23, 40.85], [5.07, 8.66, 40.13], [0.77, 7.23, 38.92], [5.78, 10.08, 38.93], [0.38, 9.21, 38.93], [2.59, 8.11, 38.94], [5.06, 8.66, 37.72], [0.78, 7.22, 37.01], [5.1, 8.63, 35.78], [1.5, 8.65, 35.73], [3.28, 7.73, 35.74], [6.9, 9.57, 35.79], [0.75, 7.23, 34.71]], "relaxed_positions_A": [[7.16, 3.58, 7.98], [7.17, 14.33, 7.44], [0.0, 14.34, 10.0], [5.39, 1.79, 10.05], [1.78, 5.36, 10.04], [5.39, 5.36, 10.05], [1.78, 1.79, 10.04], [0.01, 14.34, 12.55], [3.59, 14.34, 12.56], [0.0, 3.58, 12.65], [3.58, 3.58, 12.61], [3.59, 3.59, 15.15], [1.79, 5.38, 15.15], [5.38, 1.79, 15.15], [1.79, 1.79, 15.15], [5.38, 5.38, 15.15], [3.59, 3.59, 17.68], [0.0, 3.59, 17.68], [3.59, 0.0, 17.68], [0.0, 0.0, 17.69], [0.0, 0.0, 20.22], [5.38, 1.79, 20.22], [1.79, 5.38, 20.22], [5.38, 5.38, 20.22], [1.79, 1.79, 20.22], [0.0, 0.0, 22.75], [3.59, 0.0, 22.75], [0.0, 3.59, 22.75], [3.59, 3.59, 22.76], [3.59, 3.59, 25.29], [1.79, 5.38, 25.29], [5.38, 1.79, 25.29], [1.79, 1.79, 25.29], [5.38, 5.38, 25.29], [3.62, 3.65, 27.84], [7.13, 3.47, 27.78], [3.64, 0.03, 27.82], [7.08, 14.34, 27.8], [0.1, 14.3, 30.35], [5.34, 1.68, 30.54], [1.6, 6.08, 31.84], [5.32, 5.35, 31.03], [1.85, 1.9, 30.14], [0.9, 14.33, 33.36], [0.2, 3.18, 32.46], [7.16, 10.75, 7.98], [7.17, 7.16, 7.44], [0.0, 7.16, 10.0], [5.39, 8.96, 10.05], [1.78, 12.53, 10.04], [5.39, 12.54, 10.05], [1.78, 8.96, 10.04], [0.01, 7.17, 12.55], [3.59, 7.17, 12.56], [0.0, 10.75, 12.65], [3.58, 10.75, 12.61], [3.59, 10.76, 15.15], [1.79, 12.55, 15.15], [5.38, 8.96, 15.15], [1.79, 8.96, 15.15], [5.38, 12.55, 15.15], [3.59, 10.76, 17.68], [0.0, 10.76, 17.68], [3.59, 7.17, 17.68], [0.0, 7.17, 17.69], [0.0, 7.17, 20.22], [5.38, 8.96, 20.22], [1.79, 12.55, 20.22], [5.38, 12.55, 20.22], [1.79, 8.96, 20.22], [0.0, 7.17, 22.75], [3.59, 7.17, 22.75], [0.0, 10.76, 22.75], [3.59, 10.76, 22.76], [3.59, 10.76, 25.29], [1.79, 12.55, 25.29], [5.38, 8.96, 25.29], [1.79, 8.96, 25.29], [5.38, 12.55, 25.29], [3.56, 10.73, 27.82], [7.16, 10.75, 27.87], [3.58, 7.1, 27.67], [0.25, 6.89, 28.44], [6.82, 7.36, 30.89], [4.88, 8.79, 30.09], [2.03, 12.62, 30.12], [5.63, 12.34, 30.42], [0.99, 9.48, 30.98], [5.27, 8.49, 33.42], [3.55, 10.98, 32.35], [6.49, 11.53, 46.29], [2.19, 10.09, 45.07], [0.04, 12.96, 45.24], [1.83, 12.06, 45.21], [3.99, 10.99, 45.21], [6.5, 11.53, 43.97], [2.2, 10.09, 43.21], [6.5, 11.53, 42.04], [2.92, 11.53, 42.02], [4.69, 10.64, 42.03], [1.15, 12.41, 42.03], [2.2, 10.09, 40.83], [6.51, 11.52, 40.1], [2.2, 10.09, 38.89], [0.06, 12.97, 38.9], [1.82, 12.08, 38.89], [4.02, 10.96, 38.9], [6.5, 11.53, 37.74], [2.21, 10.07, 36.99], [6.53, 11.51, 35.9], [2.93, 11.52, 35.74], [4.73, 10.64, 35.74], [1.15, 12.38, 35.79], [2.24, 10.07, 34.65], [0.76, 0.05, 46.29], [3.63, 12.96, 45.07], [1.48, 1.49, 45.24], [3.27, 0.59, 45.21], [5.42, 13.85, 45.21], [0.76, 0.05, 43.97], [3.63, 12.96, 43.21], [0.77, 0.05, 42.04], [4.35, 0.05, 42.02], [6.12, 13.51, 42.03], [2.58, 0.94, 42.03], [3.64, 12.96, 40.83], [0.77, 0.05, 40.1], [3.64, 12.96, 38.89], [1.48, 1.47, 38.9], [3.25, 0.61, 38.89], [5.46, 13.84, 38.9], [0.77, 0.05, 37.69], [3.66, 12.97, 36.98], [0.78, 0.04, 35.76], [4.37, 0.04, 35.69], [6.15, 13.48, 35.74], [2.59, 0.94, 35.77], [3.66, 12.94, 34.65], [2.19, 2.92, 46.29], [5.06, 1.48, 45.07], [2.91, 4.36, 45.24], [4.7, 3.46, 45.21], [6.86, 2.38, 45.21], [2.2, 2.92, 43.97], [5.07, 1.48, 43.21], [2.2, 2.92, 42.04], [5.78, 2.92, 42.02], [0.38, 2.04, 42.03], [4.02, 3.81, 42.03], [5.07, 1.49, 40.83], [2.2, 2.92, 40.1], [5.07, 1.48, 38.89], [2.92, 4.35, 38.92], [4.69, 3.48, 38.89], [6.89, 2.36, 38.9], [2.19, 2.92, 37.74], [5.08, 1.47, 36.98], [2.22, 2.9, 35.9], [5.8, 2.91, 35.73], [0.42, 2.04, 35.73], [4.02, 3.79, 35.78], [5.1, 1.48, 34.67], [3.63, 5.79, 46.29], [6.5, 4.35, 45.07], [4.35, 7.22, 45.24], [6.14, 6.32, 45.21], [1.12, 5.25, 45.21], [3.63, 5.79, 43.97], [6.5, 4.35, 43.21], [3.63, 5.79, 42.04], [0.05, 5.79, 42.02], [1.82, 4.91, 42.03], [5.45, 6.68, 42.03], [6.5, 4.36, 40.83], [3.64, 5.79, 40.1], [6.51, 4.35, 38.9], [4.36, 7.23, 38.9], [6.12, 6.35, 38.89], [1.16, 5.23, 38.91], [3.64, 5.79, 37.74], [6.53, 4.35, 36.99], [3.65, 5.78, 35.89], [0.05, 5.79, 35.72], [1.85, 4.89, 35.74], [5.45, 6.65, 35.81], [6.48, 4.38, 34.66], [5.06, 8.66, 46.29], [0.76, 7.22, 45.07], [5.78, 10.09, 45.24], [0.4, 9.19, 45.21], [2.56, 8.12, 45.21], [5.06, 8.66, 43.97], [0.77, 7.22, 43.21], [5.07, 8.66, 42.04], [1.48, 8.66, 42.02], [3.25, 7.77, 42.03], [6.89, 9.54, 42.03], [0.77, 7.22, 40.83], [5.07, 8.66, 40.1], [0.77, 7.22, 38.9], [5.78, 10.08, 38.91], [0.38, 9.21, 38.9], [2.59, 8.1, 38.91], [5.06, 8.66, 37.7], [0.79, 7.21, 37.0], [5.11, 8.63, 35.78], [1.51, 8.65, 35.71], [3.29, 7.75, 35.75], [6.91, 9.54, 35.79], [0.77, 7.23, 34.7]], "largest_force_eV_per_A": 0.034}, "notes_on_the_results": {"warnings": ["Rb₂PbCl₆'s bare levels, and so the dipole, are those of its partly filled plane, and may be far from a real surface's. So may the line-up, where the crystals hardly bond.", "The Fermi level has reached r²SCAN's own conduction band, whose carriers hold it back, so the barriers are less sure. The edges are read just behind the relaxed atoms.", "The joined cell has rearranged, moving an atom of Rb in Rb₂PbCl₆ by 3.7 Å, and another search could end elsewhere."]}, "run_times": ["structure search with the learned potential PET-MAD and D3 (210 atoms): 1,063 s on 16 vCPUs (AMD EPYC).", "r²SCAN+rVV10 potentials and edges of a bulk crystal in our DFT code (9 atoms): 5 s on 16 vCPUs (AMD EPYC).", "HSE06 band edges of a bulk crystal in our DFT code (9 atoms): 6 s on 16 vCPUs (AMD EPYC).", "r²SCAN+rVV10 relaxation of a slab in our DFT code, 3 runs (90 to 210 atoms): 100 to 671 s each on 16 vCPUs (AMD EPYC).", "r²SCAN+rVV10 single point of a slab in our DFT code (210 atoms): 373 s on 60 vCPUs (Intel Xeon).", "r²SCAN+rVV10 single point of a slab in our DFT code, 2 runs (90 to 120 atoms): 87 to 134 s each on 16 vCPUs (AMD EPYC)."]}